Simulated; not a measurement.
{"material": "Cmcm InVO₄(010) on R-3 CrI₃(0001)", "family": "junctions of semiconductors and insulators", "design": {"substrate": "CrI3", "film": "InVO4", "fit": 1}, "method": "One abrupt interface between two stoichiometric slabs in vacuum, at 0 K, with the film strained to the substrate. Indices are on the axes of each space group's standard setting. Each crystal was relaxed beforehand in r²SCAN+rVV10 in VASP. The learned potential PET-MAD ranked its faces and endings, and with D3 chose the arrangement, and but for magnetic metals and some other magnets set the film's thinning and inner displacements and each slab's far face, which DFT holds as they are. r²SCAN+rVV10 in our DFT code (PAW, 480 eV, dipole correction) relaxed up to 6 Å on each side of the interface, and the same atoms of each slab alone, for up to three pairs of endings. The values are those of the pair with the highest work of separation less the cost of its two cuts, which is the potential's less what the bare slabs gain in DFT. Band edges are those of the unstrained bulk crystals in HSE06, plus any spin–orbit shift from r²SCAN in VASP, lined up by the atoms' potentials in each slab's middle, and followed to the interface along any field there.", "check_against_measurements": {"summary": "The valence offsets were compared with published measurements on 103 pairs, whatever face was measured, and the conduction offsets on 40, many of them derived from measured gaps. They were 0.91 and 0.93 eV off (root mean square). Half of the valence offsets were within 0.38 eV, but 19 missed by over 1 eV, and the worst by 3.9 eV. Sorted afterwards, those with a face that is said to be made neutral by a partly filled plane, or with a warning of a field, did no better than predicting no change, and those with a gap of over 6 eV were about 1.2 eV off. The work and the dipole are unchecked. About a fifth of the library was added after this comparison: most of its magnets, ordered alloys and semimetals, every crystal of over 24 atoms, and those with Pr, Nd or a noble gas.", "properties": {"valence offset": {"bar": "missed, with a mean error in a change of 0.92 eV, against a bar of 0.35 and 1.76 for predicting no change", "least_change_taken_as_resolved": "0.95 eV"}, "conduction offset": {"bar": "missed, with a mean error in a change of 0.70 eV, against a bar of 0.35 and 1.42 for predicting no change", "least_change_taken_as_resolved": "0.95 eV"}}}, "known_limit": "Our DFT code often warns that a k-mesh, which is shifted off Γ, lacks the crystal's symmetry. For 107 bulk crystals with that warning, the HSE06 gaps were within 0.1 eV of VASP's. Its effect on the slabs is untested.", "warnings": ["HSE06 can miss a magnet's gap by over 1 eV. It makes those of iron(III)'s and chromium(III)'s oxides too wide, and those of manganese(II)'s compounds too narrow.", "Nothing tests how far the two crystals would react in time, or whether this interface could be grown. Other faces, endings or oxygen contents can give very different values."], "caution": "Some of these results are doubtful; see the notes after them.", "substrate": {"formula": "CrI3", "space_group": "R-3", "lattice_lengths_A": [6.891, 6.891, 19.985], "face": "(0001)", "cells_in_the_ending": 1, "outer_planes_before_relaxing": "I₃, Cr₂ at 1.6 Å", "on_the_relaxed_bare_face": "each element's outermost atom lies at a depth of 0.0 Å for I and 1.6 Å for Cr", "hse06_gap_eV": 1.48, "r2scan_rvv10_gap_without_spin_orbit_coupling_eV": 1.33, "spin_orbit_coupling_included": true, "bare_ionisation_energy_eV": 5.97, "bare_electron_affinity_eV": 4.49}, "film": {"formula": "InVO4", "space_group": "Cmcm", "lattice_lengths_A": [5.751, 8.446, 6.621], "face": "(010)", "cells_in_the_ending": 1, "outer_planes_before_relaxing": "O₂, V at 0.9 Å, In₂O₂ at 2.0 Å, O₂ at 2.3 Å", "on_the_relaxed_bare_face": "each element's outermost atom lies at a depth of 0.0 Å for O, 1.5 Å for V and 2.5 Å for In", "note": "The lattice lengths are the unstrained crystal's, and the bare levels the strained film's.", "hse06_gap_eV": 4.65, "r2scan_rvv10_gap_without_spin_orbit_coupling_eV": 3.53, "spin_orbit_coupling_included": true, "bare_ionisation_energy_eV": 9.65, "bare_electron_affinity_eV": 5.0}, "fit": "2 cells of InVO₄(010) on 2 of CrI₃(0001), with [001] along [11-20], in 82.3 Å² and 184 atoms; the film is strained by +4.1% and +3.8% in the plane and −3.1% along its normal", "values": {"valence_offset_eV": -3.52, "conduction_offset_eV": -0.35, "work_of_separation_J_per_m2": 0.18, "shortest_distance_across_A": 3.17, "interface_dipole_eV": 0.17, "alignment": "staggered (type II), with the lower conduction edge in InVO₄ and the higher valence edge in CrI₃"}, "standard_errors": {}, "definitions": {"valence_offset_eV": "The film's valence edge less the substrate's.", "conduction_offset_eV": "The film's conduction edge less the substrate's.", "work_of_separation_J_per_m2": "The energy to part the interface into two relaxed slabs, with the film still strained.", "shortest_distance_across_A": "The shortest distance between an atom of the substrate and one of the film.", "interface_dipole_eV": "How far joining raises the film's levels against the substrate's, from where a common vacuum level puts them."}, "search": ["the learned potential PET-MAD, with D3's dispersion, relaxed 32 placings, and has a work of separation of 0.21 J/m² for this one", "CrI₃ ends, before relaxing and in one cell of its face, in I₃, Cr₂ at 1.6 Å", "InVO₄ ends, before relaxing and in one cell of its face, in O₂, V at 0.9 Å, In₂O₂ at 2.0 Å, O₂ at 2.3 Å", "the potential has no spin, and was given Al in place of Cr", "in the search, magnetic CrI₃ kept its bulk's structure throughout"], "other_endings": [], "bonding": "shortest distance across 3.17 Å (O–I, the film's atom first); contacts within 1.17 times their covalent radii and 0.7 Å of both atoms' shortest: none", "magnetism": ["bulk CrI₃ is ferromagnetic, with 3.2 µB on Cr and 3.0 µB for each formula unit, which came lowest from 8 collinear starts in VASP's r²SCAN before it was relaxed, by 2 meV for each magnetic atom; longer and non-collinear orders weren't tried, and the real crystal's may differ", "in our DFT code's spheres, which differ from VASP's, its magnetic atoms nearest the interface have 3.0 to 3.1 µB on Cr, against 3.1 µB on Cr at the bare face; inside the slab they have 3.1 µB on Cr", "CrI₃'s spin–orbit shifts are for one arbitrary direction of its spins", "with spins started as in the bulk, the joined cell has 48.0 µB, and its parts 48.0"], "moments_of_the_structures_atoms_bohr_magnetons": [-0.07, -0.07, -0.07, 3.07, 3.06, -0.07, -0.07, -0.07, -0.07, -0.07, -0.07, 3.07, 3.07, -0.07, -0.07, -0.07, -0.07, -0.07, -0.07, 3.07, 3.07, -0.07, -0.07, -0.07, -0.07, -0.07, -0.07, 3.05, 3.07, -0.07, -0.07, -0.07, -0.07, -0.07, -0.07, 3.07, 3.06, -0.07, -0.07, -0.07, -0.07, -0.07, -0.07, 3.07, 3.07, -0.07, -0.07, -0.07, -0.07, -0.07, -0.07, 3.07, 3.07, -0.07, -0.07, -0.07, -0.07, -0.07, -0.08, 3.05, 3.05, -0.06, -0.07, -0.08, 0.0, 0.0, -0.0, 0.0, 0.0, -0.0, -0.0, 0.0, 0.0, -0.0, 0.0, -0.0, 0.0, 0.0, -0.0, 0.0, 0.0, -0.0, -0.0, 0.0, 0.0, -0.0, 0.0, -0.0, -0.0, -0.0, -0.0, 0.0, 0.0, -0.0, -0.0, 0.0, 0.0, -0.0, -0.0, 0.0, 0.0, 0.0, 0.0, 0.0, 0.0, 0.0, -0.0, 0.0, 0.0, 0.0, 0.0, -0.0, 0.0, -0.0, 0.0, 0.0, 0.0, 0.0, 0.0, 0.0, 0.0, -0.0, 0.0, -0.0, 0.0, 0.0, -0.0, 0.0, 0.0, -0.0, -0.0, 0.0, 0.0, -0.0, 0.0, 0.0, 0.0, 0.0, -0.0, 0.0, 0.0, -0.0, -0.0, 0.0, 0.0, -0.0, -0.0, -0.0, -0.0, -0.0, -0.0, 0.0, 0.0, -0.0, -0.0, 0.0, 0.0, -0.0, -0.0, -0.0, 0.0, 0.0, 0.0, 0.0, 0.0, -0.0, -0.0, 0.0, 0.0, 0.0, 0.0, 0.0, -0.0, -0.0, 0.0, 0.0, 0.0, 0.0, 0.0, -0.0, 0.0, 0.0, -0.0, -0.0], "structure": {"cell_A": [[6.891, 0.0, 0.0], [0.0, 11.936, 0.0], [0.0, 0.0, 60.48]], "symbols": "I I I Cr Cr I I I I I I Cr Cr I I I I I I Cr Cr I I I I I I Cr Cr I I I I I I Cr Cr I I I I I I Cr Cr I I I I I I Cr Cr I I I I I I Cr Cr I I I O O V O O In In O O V O O O O V O O In In O O V O O O O V O O In In O O V O O O O V O O In In O O V O O O O V O O In In O O V O O O O V O O In In O O V O O O O V O O In In O O V O O O O V O O In In O O V O O O O V O O In In O O V O O O O V O O In In O O V O O", "substrate_atoms": 64, "positions_from_the_learned_potential_A": [[2.23, 0.1, 7.27], [2.42, 3.98, 7.27], [5.69, 1.88, 7.27], [3.45, 1.99, 8.82], [6.89, 0.0, 8.84], [1.22, 1.89, 10.39], [4.47, 3.97, 10.39], [4.65, 0.11, 10.39], [2.23, 4.08, 13.93], [5.87, 2.0, 13.93], [5.69, 5.86, 13.93], [3.45, 5.97, 15.49], [6.89, 3.98, 15.5], [1.22, 5.86, 17.05], [1.03, 1.98, 17.05], [4.65, 4.09, 17.05], [5.68, 2.09, 20.59], [2.42, 0.01, 20.59], [2.24, 3.87, 20.59], [0.0, 3.98, 22.15], [3.45, 1.99, 22.16], [4.66, 3.88, 23.72], [1.03, 5.96, 23.72], [1.2, 2.1, 23.72], [2.23, 0.1, 27.25], [2.42, 3.98, 27.25], [5.69, 1.88, 27.25], [3.45, 1.99, 28.81], [6.89, 0.0, 28.82], [1.22, 1.89, 30.38], [4.47, 3.97, 30.38], [4.65, 0.11, 30.38], [5.68, 6.07, 7.27], [5.87, 9.95, 7.27], [2.24, 7.85, 7.27], [0.0, 7.96, 8.82], [3.45, 5.97, 8.84], [4.66, 7.85, 10.39], [1.03, 9.94, 10.39], [1.2, 6.08, 10.39], [5.68, 10.05, 13.93], [2.42, 7.96, 13.93], [2.24, 11.83, 13.93], [0.0, 11.94, 15.49], [3.45, 9.95, 15.5], [4.66, 11.83, 17.05], [4.47, 7.95, 17.05], [1.2, 10.06, 17.05], [2.23, 8.06, 20.59], [5.87, 5.97, 20.59], [5.69, 9.84, 20.59], [3.45, 9.95, 22.15], [6.89, 7.96, 22.16], [1.22, 9.84, 23.72], [4.47, 11.93, 23.72], [4.65, 8.07, 23.72], [5.68, 6.07, 27.25], [5.87, 9.95, 27.25], [2.24, 7.85, 27.25], [0.0, 7.96, 28.81], [3.45, 5.97, 28.82], [4.66, 7.85, 30.38], [1.03, 9.94, 30.38], [1.2, 6.08, 30.38], [1.5, 5.85, 53.15], [4.19, 5.85, 53.21], [2.86, 5.85, 52.29], [2.88, 7.5, 51.39], [2.88, 4.18, 51.41], [1.2, 2.86, 51.17], [4.56, 2.86, 51.17], [6.32, 4.22, 51.16], [6.32, 7.47, 51.17], [6.33, 5.85, 50.32], [0.77, 5.85, 49.34], [4.99, 5.85, 49.34], [1.47, 2.85, 49.08], [4.29, 2.88, 49.08], [2.88, 2.86, 48.21], [2.86, 4.42, 47.37], [2.9, 7.28, 47.37], [1.16, 5.85, 47.2], [4.61, 5.85, 47.2], [6.35, 7.28, 47.03], [6.3, 4.42, 47.03], [6.32, 2.87, 46.14], [0.8, 2.93, 45.18], [4.96, 2.8, 45.18], [1.52, 5.78, 45.12], [4.24, 5.92, 45.12], [2.88, 5.85, 44.16], [2.86, 7.4, 43.27], [2.9, 4.29, 43.28], [1.16, 2.87, 43.1], [4.61, 2.86, 43.1], [6.35, 4.3, 42.94], [6.3, 7.4, 42.94], [6.32, 5.85, 42.05], [0.8, 5.91, 41.09], [4.96, 5.78, 41.09], [1.52, 2.8, 41.03], [4.24, 2.93, 41.02], [2.88, 2.86, 40.06], [2.86, 4.42, 39.18], [2.9, 7.28, 39.18], [1.16, 5.85, 39.01], [4.61, 5.85, 39.01], [6.35, 7.28, 38.84], [6.3, 4.42, 38.84], [6.33, 2.87, 38.02], [0.86, 2.9, 37.15], [4.91, 2.84, 37.15], [1.48, 5.85, 36.85], [4.12, 5.85, 36.85], [2.8, 5.85, 35.83], [2.94, 7.52, 35.07], [2.95, 4.17, 35.08], [1.14, 2.92, 35.1], [4.62, 2.8, 35.1], [6.26, 4.18, 34.85], [6.26, 7.5, 34.83], [6.6, 5.84, 34.1], [1.36, 5.84, 33.96], [5.9, 5.82, 32.65], [1.5, 11.82, 53.15], [4.19, 11.82, 53.21], [2.86, 11.81, 52.29], [2.88, 1.54, 51.39], [2.88, 10.15, 51.41], [1.2, 8.83, 51.17], [4.56, 8.83, 51.17], [6.32, 10.19, 51.16], [6.32, 1.5, 51.17], [6.33, 11.81, 50.32], [0.77, 11.81, 49.34], [4.99, 11.82, 49.34], [1.47, 8.82, 49.08], [4.29, 8.85, 49.08], [2.88, 8.83, 48.21], [2.86, 10.38, 47.37], [2.9, 1.31, 47.37], [1.16, 11.82, 47.2], [4.61, 11.82, 47.2], [6.35, 1.31, 47.03], [6.3, 10.38, 47.03], [6.32, 8.83, 46.14], [0.8, 8.9, 45.18], [4.96, 8.77, 45.18], [1.52, 11.75, 45.12], [4.24, 11.89, 45.12], [2.88, 11.82, 44.16], [2.86, 1.43, 43.27], [2.9, 10.26, 43.28], [1.16, 8.83, 43.1], [4.61, 8.83, 43.1], [6.35, 10.26, 42.94], [6.3, 1.43, 42.94], [6.32, 11.82, 42.05], [0.8, 11.88, 41.09], [4.96, 11.75, 41.09], [1.52, 8.76, 41.03], [4.24, 8.9, 41.02], [2.88, 8.83, 40.06], [2.86, 10.38, 39.18], [2.9, 1.31, 39.18], [1.16, 11.82, 39.01], [4.61, 11.82, 39.01], [6.35, 1.31, 38.84], [6.3, 10.38, 38.84], [6.33, 8.83, 38.02], [0.85, 8.84, 37.15], [4.91, 8.83, 37.15], [1.63, 11.82, 36.85], [4.28, 11.81, 36.85], [2.95, 11.81, 35.84], [2.81, 1.54, 35.07], [2.82, 10.15, 35.06], [1.14, 8.78, 35.1], [4.62, 8.88, 35.09], [6.38, 10.15, 34.83], [6.39, 1.54, 34.88], [6.08, 11.82, 34.11], [6.84, 11.85, 32.7], [4.44, 11.83, 33.91]], "relaxed_positions_A": [[2.23, 0.1, 7.27], [2.42, 3.98, 7.27], [5.69, 1.88, 7.27], [3.45, 1.99, 8.82], [6.89, 0.0, 8.84], [1.22, 1.89, 10.39], [4.47, 3.97, 10.39], [4.65, 0.11, 10.39], [2.23, 4.08, 13.93], [5.87, 2.0, 13.93], [5.69, 5.86, 13.93], [3.45, 5.97, 15.49], [6.89, 3.98, 15.5], [1.22, 5.86, 17.05], [1.03, 1.98, 17.05], [4.65, 4.09, 17.05], [5.68, 2.09, 20.59], [2.42, 0.01, 20.59], [2.24, 3.87, 20.59], [0.0, 3.98, 22.15], [3.45, 1.99, 22.16], [4.66, 3.88, 23.72], [1.03, 5.96, 23.72], [1.2, 2.1, 23.72], [2.21, 0.11, 27.26], [2.42, 4.0, 27.26], [5.69, 1.88, 27.27], [3.44, 2.0, 28.81], [6.88, -0.0, 28.84], [1.22, 1.89, 30.4], [4.46, 3.97, 30.4], [4.63, 0.12, 30.36], [5.68, 6.07, 7.27], [5.87, 9.95, 7.27], [2.24, 7.85, 7.27], [0.0, 7.96, 8.82], [3.45, 5.97, 8.84], [4.66, 7.85, 10.39], [1.03, 9.94, 10.39], [1.2, 6.08, 10.39], [5.68, 10.05, 13.93], [2.42, 7.96, 13.93], [2.24, 11.83, 13.93], [0.0, 11.94, 15.49], [3.45, 9.95, 15.5], [4.66, 11.83, 17.05], [4.47, 7.95, 17.05], [1.2, 10.06, 17.05], [2.23, 8.06, 20.59], [5.87, 5.97, 20.59], [5.69, 9.84, 20.59], [3.45, 9.95, 22.15], [6.89, 7.96, 22.16], [1.22, 9.84, 23.72], [4.47, 11.93, 23.72], [4.65, 8.07, 23.72], [5.68, 6.07, 27.26], [5.87, 9.96, 27.26], [2.24, 7.84, 27.24], [0.01, 7.96, 28.81], [3.45, 5.98, 28.83], [4.66, 7.88, 30.38], [1.03, 9.92, 30.39], [1.23, 6.09, 30.37], [1.5, 5.85, 53.12], [4.19, 5.85, 53.18], [2.86, 5.85, 52.26], [2.88, 7.5, 51.36], [2.88, 4.18, 51.38], [1.2, 2.86, 51.14], [4.56, 2.86, 51.14], [6.32, 4.22, 51.13], [6.32, 7.46, 51.13], [6.33, 5.84, 50.29], [0.77, 5.84, 49.3], [4.99, 5.85, 49.3], [1.47, 2.85, 49.05], [4.29, 2.88, 49.05], [2.88, 2.86, 48.17], [2.86, 4.41, 47.33], [2.9, 7.28, 47.34], [1.16, 5.85, 47.17], [4.61, 5.85, 47.16], [6.35, 7.28, 47.0], [6.3, 4.42, 47.0], [6.32, 2.86, 46.11], [0.8, 2.93, 45.15], [4.96, 2.8, 45.15], [1.52, 5.78, 45.09], [4.24, 5.92, 45.09], [2.88, 5.85, 44.13], [2.86, 7.4, 43.24], [2.9, 4.29, 43.24], [1.16, 2.87, 43.07], [4.61, 2.86, 43.07], [6.35, 4.3, 42.9], [6.3, 7.4, 42.9], [6.32, 5.85, 42.02], [0.8, 5.91, 41.06], [4.96, 5.78, 41.06], [1.52, 2.79, 40.99], [4.24, 2.93, 40.99], [2.88, 2.86, 40.03], [2.86, 4.41, 39.15], [2.9, 7.28, 39.15], [1.16, 5.85, 38.98], [4.61, 5.85, 38.98], [6.35, 7.28, 38.81], [6.3, 4.42, 38.81], [6.33, 2.86, 37.99], [0.86, 2.9, 37.13], [4.9, 2.84, 37.13], [1.47, 5.85, 36.85], [4.11, 5.85, 36.84], [2.78, 5.85, 35.81], [2.94, 7.52, 35.07], [2.94, 4.17, 35.09], [1.14, 2.91, 35.07], [4.62, 2.8, 35.07], [6.26, 4.19, 34.86], [6.26, 7.5, 34.84], [6.61, 5.83, 34.11], [1.38, 5.83, 34.0], [5.95, 5.81, 32.66], [1.5, 11.82, 53.12], [4.19, 11.82, 53.18], [2.86, 11.81, 52.26], [2.88, 1.53, 51.36], [2.88, 10.15, 51.38], [1.2, 8.83, 51.14], [4.56, 8.83, 51.14], [6.32, 10.19, 51.13], [6.32, 1.5, 51.13], [6.33, 11.81, 50.29], [0.77, 11.81, 49.3], [4.99, 11.82, 49.3], [1.47, 8.82, 49.05], [4.29, 8.85, 49.05], [2.88, 8.83, 48.17], [2.86, 10.38, 47.33], [2.9, 1.31, 47.34], [1.16, 11.82, 47.17], [4.61, 11.81, 47.16], [6.35, 1.31, 47.0], [6.3, 10.38, 47.0], [6.32, 8.83, 46.11], [0.8, 8.9, 45.15], [4.96, 8.76, 45.15], [1.52, 11.75, 45.09], [4.24, 11.88, 45.09], [2.88, 11.82, 44.13], [2.86, 1.43, 43.24], [2.9, 10.26, 43.24], [1.16, 8.83, 43.07], [4.61, 8.83, 43.07], [6.35, 10.26, 42.9], [6.3, 1.43, 42.9], [6.32, 11.82, 42.02], [0.8, 11.88, 41.06], [4.96, 11.75, 41.06], [1.52, 8.76, 40.99], [4.24, 8.9, 40.99], [2.88, 8.83, 40.03], [2.86, 10.38, 39.15], [2.9, 1.31, 39.15], [1.16, 11.82, 38.98], [4.61, 11.81, 38.98], [6.35, 1.31, 38.81], [6.3, 10.38, 38.81], [6.33, 8.83, 37.99], [0.85, 8.83, 37.12], [4.91, 8.83, 37.12], [1.65, 11.81, 36.84], [4.29, 11.81, 36.85], [2.98, 11.81, 35.81], [2.82, 1.54, 35.07], [2.82, 10.15, 35.06], [1.14, 8.78, 35.06], [4.62, 8.88, 35.06], [6.39, 10.15, 34.86], [6.39, 1.54, 34.89], [6.06, 11.82, 34.14], [6.79, 11.84, 32.72], [4.41, 11.83, 33.97]], "largest_force_eV_per_A": 0.059}, "notes_on_the_results": {"warnings": ["Alone, the slab of InVO₄ has states deep in its gap, as a face that isn't fully reconstructed does. Its bare levels, the dipole and the work may therefore be far from a real surface's, and so may the line-up where the crystals hardly bond.", "The joined cell has rearranged, moving an atom of O in InVO₄ by 1.3 Å, and another search could end elsewhere.", "Alone, the slab of InVO₄ has rearranged, moving an atom of O by 1.3 Å, much as in the joined cell. Its bare levels are that slab's, and the work is measured against it."]}, "run_times": ["structure search with the learned potential PET-MAD and D3 (184 atoms): 385 s on 16 vCPUs (AMD EPYC).", "r²SCAN+rVV10 potentials and edges of a bulk crystal in our DFT code, 2 runs (8 to 12 atoms): 9 to 17 s each on 16 vCPUs (AMD EPYC).", "HSE06 band edges of a bulk crystal in our DFT code, 2 runs (8 to 12 atoms): 11 to 21 s each on 16 vCPUs (AMD EPYC, Intel Xeon).", "r²SCAN+rVV10 relaxation of a slab in our DFT code, 3 runs (64 to 184 atoms): 37 to 1,017 s each on 16 vCPUs (AMD EPYC, Intel Xeon).", "r²SCAN+rVV10 single point of a slab in our DFT code (184 atoms): 340 s on 60 vCPUs (Intel Xeon).", "r²SCAN+rVV10 single point of a slab in our DFT code, 2 runs (64 to 120 atoms): 78 to 169 s each on 16 vCPUs (Intel Xeon)."]}